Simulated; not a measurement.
{"formula": "Lu3BiO3", "space_group": "C2/m", "property": "Seebeck coefficient against doping and temperature", "of": {"carriers": "holes"}, "method": {"name": "Boltzmann equation at a constant relaxation time, on r²SCAN's bands with spin–orbit coupling", "program": "The DFT code and BoltzTraP2 26.3.1", "known_error": "In our tests on 18 doped crystals with gaps under 1 eV in r²SCAN, it missed 76 measured coefficients by 24 μV/K in the median, and nine in ten by under 100. Our checks add no k-points between the lines that a note describes, so a value can occasionally be off by several times what they show, above all where many bands cross near an edge, as in a supercell."}, "notes": ["The undoped values hang on the gap, and the coefficient above all on the assumption that electrons and holes have the same relaxation time.", "Each mass is that of one parabolic band with as many holes and the same conductivity or Seebeck coefficient. Those are of the holes alone, and count the undoped crystal's own among them.", "While one sign of carrier conducts, the coefficient depends on how the relaxation time changes with energy, and not on its length. The second set of values has scattering in proportion to the density of states, which in doped crystals missed measurements by more, nearly always falling short, and sometimes had the wrong sign.", "The highest power factor is sought among the dopings of 10¹⁷ to 10²¹ per cm³ that give the coefficient the carriers' own sign, and leave the Fermi level within 0.5 eV of the gap.", "Doping only moves the Fermi level in the static crystal's bands, which is crude at 10²¹ per cm³. Phonon drag and polarons are left out, and whether the crystal can be so doped or so heated isn't calculated."], "caution": "Some of these results are doubtful; see the notes after them.", "structure": {"cell": {"a": 12.823, "b": 3.799, "c": 11.508, "beta": 118.26}, "sites": [["Lu", "4i", 0.1221, 0, 0.4412], ["Lu", "4i", 0.129, 0, 0.9038], ["Lu", "4i", 0.3454, 0, 0.7956], ["Bi", "4i", 0.3824, 0, 0.3198], ["O", "4i", 0.0618, 0, 0.1873], ["O", "4i", 0.3109, 0, 0.5927], ["O", "4i", 0.3372, 0, 0.9855]], "relaxed_in": "r²SCAN", "starting_structure": "a guess, made by putting other elements into another crystal's structure, and relaxing or resizing it with learned potentials"}, "values": {"net_doping_per_cm3": [1e+18, 1e+19, 1e+20, 1e+21], "seebeck_coefficient_microvolt_per_K": {"300 K": [465, 321, 140, 28], "600 K": [272, 275, 202, 52], "900 K": [216, 216, 204, 71]}, "seebeck_coefficient_with_scattering_by_density_of_states_microvolt_per_K": {"300 K": [447, 280, 111, 20], "600 K": [289, 277, 178, 49], "900 K": [229, 226, 195, 75]}, "seebeck_coefficient_by_axis_microvolt_per_K": {"best conducting": {"300 K": [482, 323, 141, 28], "600 K": [299, 294, 204, 52], "900 K": [234, 234, 211, 72]}, "second": {"300 K": [153, 280, 114, 8], "600 K": [-114, -52, 144, 14], "900 K": [-101, -89, 26, 22]}, "third": {"300 K": [392, 322, 109, 23], "600 K": [96, 127, 134, 32], "900 K": [19, 27, 73, 38]}}, "conductivity_over_relaxation_time_1e18_per_ohm_m_s": {"300 K": [0.14, 1.0, 10, 84], "600 K": [2.3, 2.7, 9.9, 83], "900 K": [7.7, 8.0, 13, 82]}, "conductivity_over_relaxation_time_by_axis_1e18_per_ohm_m_s": {"best conducting": {"300 K": [0.39, 2.9, 29, 250], "600 K": [6.3, 7.7, 29, 240], "900 K": [22, 23, 37, 240]}, "second": {"300 K": [0.02, 0.11, 0.89, 4.0], "600 K": [0.38, 0.37, 0.78, 3.7], "900 K": [1.1, 1.1, 1.1, 3.3]}, "third": {"300 K": [0.0071, 0.049, 0.47, 1.7], "600 K": [0.12, 0.13, 0.35, 1.5], "900 K": [0.34, 0.34, 0.42, 1.4]}}, "undoped_seebeck_coefficient_microvolt_per_K": {"300 K": 449, "600 K": 272, "900 K": 216}, "undoped_seebeck_coefficient_with_scattering_by_density_of_states_microvolt_per_K": {"300 K": 496, "600 K": 291, "900 K": 229}, "undoped_seebeck_coefficient_by_axis_microvolt_per_K": {"best conducting": {"300 K": 506, "600 K": 299, "900 K": 235}, "second": {"300 K": -168, "600 K": -120, "900 K": -102}, "third": {"300 K": 226, "600 K": 92, "900 K": 18}}, "undoped_conductivity_over_relaxation_time_1e18_per_ohm_m_s": {"300 K": 0.077, "600 K": 2.2, "900 K": 7.6}, "undoped_conductivity_over_relaxation_time_by_axis_1e18_per_ohm_m_s": {"best conducting": {"300 K": 0.21, "600 K": 6.2, "900 K": 21}, "second": {"300 K": 0.018, "600 K": 0.38, "900 K": 1.1}, "third": {"300 K": 0.0045, "600 K": 0.12, "900 K": 0.34}}, "undoped_carriers_of_each_sign_per_cm3": {"300 K": 6.9e+17, "600 K": 2.1e+19, "900 K": 7.6e+19}, "fermi_level_below_the_valence_band_top_eV": {"300 K": [-0.08, -0.03, 0.05, 0.32], "600 K": [-0.07, -0.06, 0.02, 0.31], "900 K": [-0.05, -0.05, 0.0, 0.31]}, "conductivity_mass_in_electron_masses": {"300 K": [0.28, 0.28, 0.28, 0.34], "600 K": [0.29, 0.29, 0.3, 0.34], "900 K": [0.31, 0.31, 0.31, 0.35]}, "seebeck_mass_in_electron_masses": {"300 K": [1.2, 1.2, 1.2, 0.93], "600 K": [1.1, 1.1, 1.1, 0.87], "900 K": [1.0, 1.0, 1.0, 0.81]}, "highest_power_factor_over_relaxation_time_1e10_W_per_m_K2_s": {"300 K": 20, "600 K": 43, "900 K": 64}, "doping_at_that_power_factor_per_cm3": {"300 K": 9e+19, "600 K": 2e+20, "900 K": 3e+20}, "seebeck_coefficient_at_that_power_factor_microvolt_per_K": {"300 K": 148, "600 K": 157, "900 K": 151}, "gap_of_these_bands_eV": 0.27}, "ground_state": {"method": "r²SCAN", "program": "dft", "energy_above_hull_meV_per_atom": 45, "magnetic_order": "none"}, "notes_on_the_results": {"notes": ["The undoped crystal's own electrons and holes change the coefficient by 10 μV/K or more up to 10¹⁸ per cm³ at 300 K, up to 10¹⁹ at 600 K and up to 10²⁰ at 900 K, and the second set's often at heavier doping and lower temperature too. Those values hang on the gap, and on giving electrons and holes the same relaxation time. r²SCAN usually makes a gap too narrow. HSE06 gives these bands a gap of 0.48 eV.", "The bands have a gap of 0.27 eV, against a gap of 0.28 eV without spin–orbit coupling.", "Within 0.3 eV of their top, the valence bands have maxima at the zone-boundary point k = (0, 0, 0.5) (one valley) and at Γ (one valley, 0.17 eV lower). Here k is in the reciprocal axes of the conventional cell. Valleys with a barrier of under 15 meV between them count as one. Where two bands cross, the interpolation can make the crossing look like a valley.", "The sums count the calculated bands' states within 1.2 eV of the band edges, with BoltzTraP2's limit on the Fermi function's argument (fd._FD_XMAX) set to 60. For the second set, our script finds the mean squared velocity at each energy in bins of 0.005 meV, on up to eight randomly shifted k-meshes.", "BoltzTraP2 interpolated the bands from 1,958 k-points that symmetry leaves distinct, and misses further points near the edges by about 1 meV. The crystal's lattice planes lie up to 10.1 Å apart, so each k-point near a band edge was put on a line of 16 across the zone, at right angles to those planes. As a check, the sums were repeated with lines of half as many, and with a Fourier series that is smoother from one line to the next, and on a coarser mesh of the interpolated bands, each time with other random shifts. That changes the given tables of Seebeck coefficients and conductivities by 1% or less, with a coefficient's size taken as at least 86 μV/K and at most 500.", "The values without an axis are for grains of all orientations side by side. In so low a symmetry the axes are the conductivity's principal ones, which are found anew at each doping and temperature. It can conduct under 5% as well along the second and along the third as it does at best, so the coefficient there is of little use, and a few carriers of the other sign can set it.", "The remaining notes are on the crystal's structure and ground state.", "In r²SCAN, a gap as narrow as this crystal's is often half the real one, or less."]}, "run_times": {"this_property": ["r²SCAN+SOC single point with band energies, 7 runs (14 atoms, 108 k-points): from 34 s (bands at 51 k-points) to 79 s (bands at 127 k-points) on 16 vCPUs (AMD EPYC), summing to 7.2 min.", "r²SCAN+SOC single point with band energies, 7 runs (14 atoms, 108 k-points): from 79 s (bands at 179 k-points) to 5.7 min (bands at 178 k-points) on 16 vCPUs (Intel Xeon), summing to 26 min.", "BoltzTraP2, band interpolation and Boltzmann transport, 2 runs (14 atoms, 7 bands, 1,958 irreducible k-points): 2.0 to 2.1 min each on 16 vCPUs (AMD EPYC).", "BoltzTraP2, band interpolation and Boltzmann transport, 2 runs (14 atoms, 7 bands): 55 s (1,958 irreducible k-points) and 63 s (1,236 irreducible k-points) on 4 vCPUs (AMD EPYC).", "BoltzTraP2, band interpolation and search for valleys (14 atoms, 7 bands, 717 irreducible k-points): 23 s on 4 vCPUs (Intel Xeon).", "Together these used 10 vCPU-hours."]}}